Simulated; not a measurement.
{"title": "Ordered monolayers of R–C≡CH (R = octyl) on bare Co(0001)", "method": "Plane-wave PAW DFT in VASP 6.6.1, at 0 K with no vibrations. rev-vdW-DF2 relaxed the structures, and r²SCAN+rVV10, optB88-vdW and BEEF-vdW are single points on those. The three vdW-DFs use VASP's recommended PAW datasets at 500 eV, and r²SCAN+rVV10 harder ones at 600 eV. The single points have real-space projectors, a dipole correction and on a metal a finer mesh of k-points than the relaxations. Smearing is Gaussian, of 0.15 eV on a metal and otherwise 0.03, and energies are extrapolated to none. At each density, rigid molecules with extended chains were packed from random starts, the learned potential PET-MAD-S with D3 relaxed and varied the best of those, and DFT relaxed the lowest few. The free molecule is the lowest of up to four conformers, with its chain extended. The face is a ferromagnet, with collinear spins.", "known_errors": "This kind of calculation missed our marks against measured monolayers, each of which was compared at its measured density, or else at the one with the lowest energy per molecule. For 33 layers the change of work function was off by 0.5 to 0.6 eV (69 to 87%, by the functional), mostly too negative, which is about as poor as guessing one value. Only 8 of those were measured from a clean face, and there rev-vdW-DF2 was off by 0.4 eV (56%). The tilts of 22 were off by 23° (109%), mostly too large. The thicknesses of 13 were off by 18%, and the densities of 18 by 19%, both mostly too small. The energies are unchecked. A second, harder search of 55 random layers found a packing over 0.1 eV lower for 3 of them, by up to 0.3 eV (16%). It moved their changes of work function, which depend strongly on the packing, by about 0.14 eV (12%) on average, and by up to 1.6 eV. Finer k-points moved 16 layers' energies by at most 0.02 eV (0.3% on average). The layer is a perfect crystal with at most three molecules in its cell, on a flat face. So small a cell can space the heads unevenly, which overstates a layer's crowding. A real layer has disordered chains, domains and pinholes, and may rebuild the face, as thiolates do on Cu, Ag and Au by binding adatoms. The search started from the stated form of the head, with acidic protons free to move, so another form may be lower. No barrier to forming the layer, or to its falling apart, was calculated. The energies leave out the entropy that a gas loses on binding, and any solvent, so they don't by themselves say which density forms. ", "face": {"name": "bare Co(0001)", "made": "The slab was cut from the bulk crystal, with 4 atomic layers. The lowest 2 are held at the bulk's places. It keeps the lattice constants of r²SCAN+rVV10, and was relaxed again in each layer's own cell."}, "molecule": {"formula": "C₁₀H₁₈", "smiles": "C#CCCCCCCCC", "R": "octyl"}, "equation": "R–C≡CH → RCC* + ½ H₂", "notation": "* marks what is on the face, and a negative energy is downhill from the clean face and the gas. A tilt is from the face's normal, and the thickness runs from the clean face's highest atom to each molecule's highest, both other than H, and is averaged over the cell's molecules. The change of work function is that of the vacuum level over the face, against that under the slab. The change of moment is the whole cell's spin less the clean slab's, and is uncertain by about 0.2 μB, a third of a thiolate's.", "layers": [{"molecules_per_nm²": 5.44, "area_per_molecule_Å²": 18.4, "molecules_in_the_cell": 2, "k_points": "5×10, and 4×7 in r²SCAN+rVV10", "energy_of_the_equation_per_molecule_eV": {"rev-vdW-DF2": -2.55, "r²SCAN+rVV10": -2.5, "optB88-vdW": -2.63, "BEEF-vdW": -1.61}, "energy_per_area_in_rev-vdW-DF2_eV_per_nm²": -13.9, "change_of_work_function_eV": {"rev-vdW-DF2": -1.47, "r²SCAN+rVV10": -1.5, "optB88-vdW": -1.41, "BEEF-vdW": -1.24}, "change_of_moment_per_molecule_μB": {"rev-vdW-DF2": -1.6, "r²SCAN+rVV10": -0.5, "optB88-vdW": -1.7, "BEEF-vdW": -1.0}, "work_function_of_the_clean_slab_eV": {"rev-vdW-DF2": 5.23, "r²SCAN+rVV10": 5.13, "optB88-vdW": 5.23, "BEEF-vdW": 5.14}, "tilt_of_each_tail_degrees": [23, 23], "thickness_Å": 11.0, "gauche_bonds_within_the_cell's_tails": 0, "each_molecule's_bonds_to_the_face_Å": ["C–Co 1.83, C–Co 1.92, C–Co 1.92, C–Co 2.07, C–Co 2.08, C–Co 2.11", "C–Co 1.82, C–Co 1.94, C–Co 1.94, C–Co 2.09, C–Co 2.11, C–Co 2.16"], "packings_relaxed_with_the_potential": 80, "DFT's_other_packings_above_it_eV_per_molecule": [0.01, 0.02]}, {"molecules_per_nm²": 4.76, "area_per_molecule_Å²": 21.0, "molecules_in_the_cell": 1, "k_points": "10×10, and 7×7 in r²SCAN+rVV10", "energy_of_the_equation_per_molecule_eV": {"rev-vdW-DF2": -2.66, "r²SCAN+rVV10": -2.56, "optB88-vdW": -2.74, "BEEF-vdW": -1.72}, "energy_per_area_in_rev-vdW-DF2_eV_per_nm²": -12.7, "change_of_work_function_eV": {"rev-vdW-DF2": -1.36, "r²SCAN+rVV10": -1.43, "optB88-vdW": -1.31, "BEEF-vdW": -1.17}, "change_of_moment_per_molecule_μB": {"rev-vdW-DF2": -1.5, "r²SCAN+rVV10": -0.5, "optB88-vdW": -1.6, "BEEF-vdW": -1.2}, "work_function_of_the_clean_slab_eV": {"rev-vdW-DF2": 5.22, "r²SCAN+rVV10": 5.12, "optB88-vdW": 5.24, "BEEF-vdW": 5.14}, "tilt_of_each_tail_degrees": [37], "thickness_Å": 9.8, "gauche_bonds_within_the_cell's_tails": 0, "each_molecule's_bonds_to_the_face_Å": ["C–Co 1.82, C–Co 1.93, C–Co 1.94, C–Co 2.08, C–Co 2.09, C–Co 2.11"], "packings_relaxed_with_the_potential": 55, "DFT's_other_packings_above_it_eV_per_molecule": [0.03, 0.12]}, {"molecules_per_nm²": 3.81, "area_per_molecule_Å²": 26.3, "molecules_in_the_cell": 1, "k_points": "7×10, and 5×7 in r²SCAN+rVV10", "energy_of_the_equation_per_molecule_eV": {"rev-vdW-DF2": -2.64, "r²SCAN+rVV10": -2.58, "optB88-vdW": -2.71, "BEEF-vdW": -1.75}, "energy_per_area_in_rev-vdW-DF2_eV_per_nm²": -10.1, "change_of_work_function_eV": {"rev-vdW-DF2": -1.24, "r²SCAN+rVV10": -1.31, "optB88-vdW": -1.2, "BEEF-vdW": -1.07}, "change_of_moment_per_molecule_μB": {"rev-vdW-DF2": -1.8, "r²SCAN+rVV10": -0.4, "optB88-vdW": -1.8, "BEEF-vdW": -1.2}, "work_function_of_the_clean_slab_eV": {"rev-vdW-DF2": 5.22, "r²SCAN+rVV10": 5.11, "optB88-vdW": 5.23, "BEEF-vdW": 5.14}, "tilt_of_each_tail_degrees": [49], "thickness_Å": 8.4, "gauche_bonds_within_the_cell's_tails": 0, "each_molecule's_bonds_to_the_face_Å": ["C–Co 1.83, C–Co 1.93, C–Co 1.93, C–Co 2.08, C–Co 2.10, C–Co 2.14"], "packings_relaxed_with_the_potential": 56, "DFT's_other_packings_above_it_eV_per_molecule": [0.0, 0.02]}], "between_the_densities": {"molecules_per_nm²_with_the_lowest_energy_per_molecule": {"rev-vdW-DF2": 4.76, "r²SCAN+rVV10": 3.81, "optB88-vdW": 4.76, "BEEF-vdW": 3.81}, "one_density_is_within_0.05_eV_of_the_lowest_in_every_method": true, "energy_of_each_added_molecule_eV": {"from 3.81 to 4.76 per nm²": {"rev-vdW-DF2": -2.7, "r²SCAN+rVV10": -2.5, "optB88-vdW": -2.9, "BEEF-vdW": -1.6}, "from 4.76 to 5.44 per nm²": {"rev-vdW-DF2": -1.8, "r²SCAN+rVV10": -2.1, "optB88-vdW": -1.9, "BEEF-vdW": -0.8}}, "note": "An added molecule's energy is a small difference between two layers, which magnifies their errors several times."}, "structure_of_one_layer": {"molecules_per_nm²": 4.76, "cell_Å": [[2.463, 4.267, 0.0], [-4.927, 0.0, 0.0], [0.0, 0.0, 36.0]], "atoms_Å": ["Co -2.46 1.42 1.00 held", "Co -1.23 0.71 3.00 held", "Co -2.46 1.44 5.00", "Co -1.30 0.68 6.96", "Co 0.00 1.42 1.00 held", "Co -3.69 0.71 3.00 held", "Co -0.00 1.43 5.02", "Co -3.62 0.68 6.96", "Co -1.23 3.56 1.00 held", "Co 0.00 2.84 3.00 held", "Co -1.24 3.55 5.03", "Co -0.00 2.84 7.02", "Co 1.23 3.56 1.00 held", "Co -2.46 2.84 3.00 held", "Co 1.23 3.55 5.04", "Co -2.46 2.90 7.03", "C -4.91 1.44 8.18", "C -4.94 0.11 8.50", "C -4.98 -0.58 9.84", "C -3.63 -0.61 10.57", "C -3.75 -1.28 11.93", "C -2.42 -1.55 12.62", "C -2.58 -2.21 13.99", "C -1.26 -2.53 14.69", "C -1.45 -3.17 16.06", "C -0.13 -3.46 16.78", "H -5.73 -0.05 10.46", "H -5.35 -1.62 9.73", "H -2.91 -1.16 9.94", "H -3.24 0.42 10.68", "H -4.28 -2.25 11.81", "H -4.39 -0.67 12.60", "H -1.86 -0.60 12.73", "H -1.79 -2.19 11.97", "H -3.19 -1.56 14.64", "H -3.16 -3.14 13.87", "H -0.65 -3.20 14.05", "H -0.67 -1.60 14.79", "H -2.07 -2.51 16.69", "H -2.02 -4.11 15.95", "H 0.50 -4.14 16.19", "H -0.30 -3.93 17.76", "H 0.44 -2.53 16.94"]}, "run_times": ["rev-vdW-DF2 relaxation of a molecule in VASP, with the learned potential PET-MAD-S choosing the steps (28 atoms): 249 s on 32 vCPUs (AMD EPYC).", "single points of a molecule in VASP, in rev-vdW-DF2, optB88-vdW, BEEF-vdW (28 atoms): 320 s on 32 vCPUs (AMD EPYC).", "single points of a molecule in VASP, in r²SCAN+rVV10 (28 atoms): 280 s on 32 vCPUs (AMD EPYC).", "rev-vdW-DF2 relaxation of a molecule in VASP, with the learned potential PET-MAD-S choosing the steps (2 atoms): 160 s on 8 vCPUs (AMD EPYC).", "single points of a molecule in VASP, in rev-vdW-DF2, optB88-vdW, BEEF-vdW (2 atoms): 206 s on 8 vCPUs (AMD EPYC).", "single points of a molecule in VASP, in r²SCAN+rVV10 (2 atoms): 183 s on 8 vCPUs (AMD EPYC).", "search over packings with the learned potential PET-MAD-S and D3 (82 atoms): 584 s on 32 vCPUs (AMD EPYC).", "rev-vdW-DF2 relaxation in VASP, with the learned potential PET-MAD-S choosing the steps, 3 runs (82 atoms): 3,844 to 9,344 s each on 32 vCPUs (AMD EPYC).", "rev-vdW-DF2 relaxation in VASP, with the learned potential PET-MAD-S choosing the steps, 13 runs (16 to 47 atoms): 1,202 to 8,864 s each on 16 vCPUs (AMD EPYC).", "single points in VASP, in rev-vdW-DF2, optB88-vdW, BEEF-vdW, with spin, 8 runs (16 to 82 atoms): 1,405 to 7,041 s each on 32 vCPUs (AMD EPYC, Intel Xeon).", "single points in VASP, in r²SCAN+rVV10, with spin, 6 runs (16 to 82 atoms): 3,394 to 10,534 s each on 32 vCPUs (AMD EPYC).", "search over packings with the learned potential PET-MAD-S and D3, 2 runs (43 to 47 atoms): 181 to 276 s each on 16 vCPUs (AMD EPYC, Intel Xeon)."]}